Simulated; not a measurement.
{"series": "The size of an interstitial Mn in crystals with a gap, at the charge +1", "what_changes": "the host", "about": "These values are gathered from the members' own records, and the series may have further members that aren't given here. A pair of members is compared in the methods that have both. The methods disagree on it if two put it in opposite orders, each by more than any stated margin, and it's otherwise too close to tell if one is within that margin. Signs are counted likewise. A percentage is null where the mean size is within the margin. Agreement between methods doesn't show that they're right.", "quantities": [{"quantity": "the relaxation volume with the Fermi level tied to the conduction band's edge, in Å³", "methods_and_checks": ["Plane-wave PAW DFT, from supercells' stresses, with each method on its own lattice. Against measurements, and as a share of their mean size, HSE06 missed the volumes of 12 dopants in Si, Ge, GaAs and diamond by 20% on average, the pressure shifts of 16 levels in Si, Ge, GaAs and InP by 19%, and the traceless dipoles of 6 defects in Si and diamond by 26%, with every clear sign right. Most of those levels' shifts are largely the band's own. No other host was checked, and so no oxide or nitride."], "members": [{"member": "SiGe ordered as zinc blende", "HSE06": 6.7, "DD-r²SCAN": 6.4, "r²SCAN": 5.8}, {"member": "germanium", "note": "This volume may depend on the supercell."}, {"member": "silicon", "HSE06": 4.4, "DD-r²SCAN": 3.7, "r²SCAN": 2.8}]}]}